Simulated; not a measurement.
{"formula": "MgPTe3", "space_group": "C2/m", "property": "Bader charges", "method": {"name": "r²SCAN+rVV10, with Bader's analysis of the density", "program": "our DFT code", "known_error": "In our tests on over 100 crystals, our DFT code's and VASP's mean charges of an element differed by 0.01 e in the median, and by about 0.3 e at most, in perchlorates, where our DFT code's match a calculation with all the electrons."}, "notes": ["A Bader charge is not an oxidation state: in a salt it's usually smaller, and in an alloy it also counts how the atoms share the space.", "Our own script averages the atoms' charges, and gives any maximum of the density on a bond between two like atoms of a non-metal or metalloid to those atoms.", "The values leave out spin–orbit coupling.", "The remaining notes are on the crystal's structure and ground state.", "Without spin–orbit coupling, a narrow gap in r²SCAN+rVV10 of a compound of Sb, Te, Hg or Tl can be too wide as well as too narrow."], "values": {"mean_charges_e": {"Mg": 1.63, "P": -0.16, "Te": -0.49}, "mean_basin_volumes_Å3": {"Mg": 6.7, "P": 18.6, "Te": 42.4}}, "structure": {"cell": {"a": 6.957, "b": 12.052, "c": 7.622, "beta": 107.27}, "sites": [["Mg", "4g", 0, 0.1668, 0], ["P", "4i", 0.4499, 0, 0.8452], ["Te", "4i", 0.2465, 0, 0.2532], ["Te", "8j", 0.2501, 0.3322, 0.2536]], "relaxed_in": "r²SCAN+rVV10", "starting_structure": "a guess, made by putting other elements into another crystal's structure, and relaxing or resizing it with learned potentials"}, "ground_state": {"method": "r²SCAN+rVV10", "program": "our DFT code", "energy_above_hull_meV_per_atom": 52, "magnetic_order": "none"}, "run_times": {"this_property": ["Our DFT code, r²SCAN+rVV10 single point with Bader charges (10 atoms, 135 k-points): 15 s on 16 vCPUs (AMD EPYC)."]}}